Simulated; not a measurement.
{"property": "ideal tensile strength", "host": "CuZn", "host_structure": "B2", "load": "tension along [1 1 1]", "series": ["Ideal strengths of B2 CuZn", "The ideal strength of B2 crystals in tension along [1 1 1]"], "definition": "The crystal is stretched along [1 1 1], which is z, with its atoms and the other five stresses relaxed. The x axis is along [1 -1 0]. The ideal strength is the first peak of the true stress against the engineering strain, along a path that keeps the cell's periodicity and the symmetry that the load leaves. It is an upper bound for a crystal with no defects, and real ones usually fail far below it.", "method": "r²SCAN, PBEsol and RPBE each relaxed the crystal and followed its own path, in VASP 6.6.1 (a patched build), in a cell of 2 atoms with 6,750 k-points and Methfessel–Paxton smearing of 0.2 eV. All values are from plane waves to 600 eV and the PAW datasets Cu_GW and Zn_GW. Stresses were corrected for the basis's Pulay stress. An optimiser of ours relaxed whatever the load's symmetry leaves free, until what was left should change the stress by about 1% or 0.02 GPa, though a point, even the peak, can be some 6% high where the crystal is about to give way. The highest point was then nudged, within that symmetry, and relaxed again more tightly. A fall of under 2% or 0.12 GPa isn't counted as a peak. The peak is the highest calculated point, so its strain can be off by half a step, and its stress can be about 2% low. The runs had no spin. r²SCAN's path was tested near its highest stress, and further back if it was unstable there. The test took the phonons by finite displacements (Phonopy), at the 16 wavevectors of a supercell of 32 atoms with 216 k-points, and long waves in every direction from the elastic constants under that stress. It misses instabilities at other wavevectors, and any that has healed by that strain. Wavevectors are in the conventional cell's reciprocal vectors. There is no spin–orbit coupling, zero-point motion or temperature.", "known_errors": "On the cases calculated so far, the main method missed its check against published measurements, most of them taken from abstracts or at second hand: the limit in tension should be at least the strength of the best whiskers, nanowires and sheets, and was 2.4 times that at the median of 31 axes. But it was over 10% below in 5, mostly fcc metals along [1 1 0], whose measurements are themselves doubtful. Over all, the order was right in 84% of the pairs whose measurements differ by over 30%. In a sample of cases, a finer k-mesh with less smearing moved most peaks by under 1%, but several metals' by up to 7%. Where a curve pauses, the mesh can also decide whether that pause counts as the first peak, and so change the value severalfold. Single points in a second code, our DFT code, on the same structures gave most peak stresses within 2%, and all over 1 GPa within 6%. A metal's first slope is less certain than its peak. ", "peak_stress_GPa": {"r2SCAN": 16.4, "PBEsol": 16.0, "RPBE": 12.1}, "agreement": "The methods span 4.3 GPa, or 29% of their mean size.", "strain_at_the_peak_percent": {"r2SCAN": 17.5, "PBEsol": 17.5, "RPBE": 17.5}, "how_the_path_ends": {"r2SCAN, PBEsol and RPBE": "The stress passes through a smooth peak."}, "earlier_instability": "In r²SCAN the path becomes unstable at about 3.5% strain and 7.02 GPa, which is 43% of its highest stress, by a long elastic wave that runs along about (0.5, 0.9, 0) in x, y and z and moves the atoms along (-0.5, 0.3, -0.8). Beyond that the crystal would leave this path. It may fail there, or turn into a less symmetric form that carries more, which wasn't followed.", "peak_stress_over_modulus_under_this_load_r2SCAN": 0.062, "unstrained_crystal": {"space_group": "Pm-3m (221)", "conventional_cell_to_which_the_indices_refer": {"r2SCAN": {"a_ang": 2.919}, "PBEsol": {"a_ang": 2.909}, "RPBE": {"a_ang": 3.002}}, "modulus_under_this_load_from_the_elastic_constants_r2SCAN_GPa": 263, "the_same_from_a_parabola_through_the_path's_first_three_points_r2SCAN_GPa": 266, "structure_r2SCAN": {"cell_ang": [[2.064, 1.192, 1.685], [-2.064, 1.192, 1.685], [0.0, -2.383, 1.685]], "atoms_ang": ["Cu 0.000 0.000 0.000", "Zn 0.000 0.000 2.528"]}}, "path_r2SCAN": {"columns": ["strain_percent", "stress_GPa", "energy_meV_per_atom", "volume_change_percent", "strain_along_x_percent", "strain_along_y_percent", "the_Cu–Zn_bond_that_stretches_most_ang"], "rows": ["0.0 | -0.01 | 0.0 | 0.0 | 0.0 | 0.0 | 2.528", "1.0 | 2.47 | 1.0 | 0.6 | -0.2 | -0.2 | 2.553", "2.5 | 5.53 | 5.8 | 1.5 | -0.5 | -0.5 | 2.591", "5.0 | 9.14 | 20.2 | 2.8 | -1.0 | -1.0 | 2.654", "7.5 | 12.0 | 40.3 | 4.2 | -1.5 | -1.5 | 2.718", "10.0 | 13.7 | 64.5 | 5.5 | -2.1 | -2.1 | 2.781", "12.5 | 15.4 | 91.5 | 6.9 | -2.5 | -2.5 | 2.844", "15.0 | 16.0 | 120.5 | 8.0 | -3.1 | -3.1 | 2.907", "17.5 | 16.4 | 149.8 | 9.2 | -3.6 | -3.6 | 2.97", "20.0 | 15.9 | 178.8 | 10.1 | -4.2 | -4.2 | 3.034"]}, "tests_of_stability_r2SCAN": {"columns": ["strain_percent", "lowest_phonon", "stiffness_of_the_softest_long_wave_GPa"], "rows": ["2.5 | 0.64 THz at q = (0, 0.5, 0.5) | 1.8", "5.0 | 0.69i THz at q = (0, 0.5, 0.5) | -2.6", "10.0 | 1.37i THz at q = (0, 0.5, 0.5) | -4.8", "15.0 | 1.81i THz at q = (0, 0.5, 0.5) | -9.1"]}, "path_PBEsol_strain_percent_and_stress_GPa": "0.0 -0.01; 1.0 2.47; 2.5 5.49; 5.0 9.02; 7.5 11.8; 10.0 13.5; 12.5 15.1; 15.0 15.6; 17.5 16.0; 20.0 15.6", "path_RPBE_strain_percent_and_stress_GPa": "0.0 0.01; 1.0 1.91; 2.5 4.24; 5.0 6.92; 7.5 9.04; 10.0 10.2; 12.5 11.5; 15.0 11.9; 17.5 12.1; 20.0 11.8", "at_the_highest_stress_r2SCAN": {"space_group": "R-3m (166)", "stresses_xx_yy_zz_yz_xz_xy_GPa_tension_positive": [-0.01, -0.01, 16.4, 0.0, 0.0, 0.0], "bonds_in_the_cell_with_their_lengths_unstrained_and_here_ang": ["2 Cu–Zn: 2.53 to 2.97", "3 Cu–Cu: 2.92 to 3.03", "3 Zn–Zn: 2.92 to 3.03", "6 Cu–Zn: 2.53 to 2.50"], "structure": {"cell_ang": [[1.99, 1.149, 1.98], [-1.99, 1.149, 1.98], [0.0, -2.297, 1.98]], "atoms_ang": ["Cu 0.000 0.000 0.000", "Zn 0.000 0.000 2.970"]}}, "run_times": ["r²SCAN relaxation of the crystal, in VASP (2 atoms): 148 s on 16 vCPUs (Intel Xeon).", "r²SCAN relaxations along the path, in VASP (2 atoms): 903 s on 16 vCPUs (Intel Xeon).", "r²SCAN phonons and stiffness of the unstrained crystal, in VASP (32 atoms): 2,739 s on 32 vCPUs (AMD EPYC).", "r²SCAN phonons and stiffness of the strained crystal, in VASP, 4 runs (32 atoms): 3,615 to 3,956 s each on 32 vCPUs (AMD EPYC, Intel Xeon).", "PBEsol relaxation of the crystal, in VASP (2 atoms): 32 s on 16 vCPUs (AMD EPYC).", "PBEsol relaxations along the path, in VASP (2 atoms): 331 s on 16 vCPUs (AMD EPYC).", "RPBE relaxation of the crystal, in VASP (2 atoms): 39 s on 16 vCPUs (AMD EPYC).", "RPBE relaxations along the path, in VASP (2 atoms): 308 s on 16 vCPUs (Intel Xeon)."]}